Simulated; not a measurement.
{"formula": "Ti3Te4Se2", "space_group": "P3m1", "property": "plasma frequency and Fermi velocity", "method": {"name": "r²SCAN+rVV10", "program": "The DFT code and BoltzTraP2 26.3.1", "known_error": "In our tests on 28 metals, its plasma frequencies missed the measured ones by 13% in the median and were mostly too high, most of all in the magnets Fe and FeSn, at 1.7 and 2.6 times the measured."}, "notes": ["BoltzTraP2 interpolated the bands from 724 irreducible k-points. The sums over the Fermi surface are at 300 K, without spin–orbit coupling. The plasma frequency is Drude's, unscreened. All electrons are taken to have one mean free path λ, which isn't calculated. Correlations that make electrons heavier are left out."], "structure": {"cell": {"a": 3.694, "c": 19.586}, "sites": [["Ti", "1a", 0, 0, 0], ["Ti", "1a", 0, 0, 0.3209], ["Ti", "1a", 0, 0, 0.6468], ["Te", "1b", "1/3", "2/3", 0.089], ["Te", "1b", "1/3", "2/3", 0.4129], ["Te", "1b", "1/3", "2/3", 0.7388], ["Te", "1c", "2/3", "1/3", 0.9114], ["Se", "1c", "2/3", "1/3", 0.2503], ["Se", "1c", "2/3", "1/3", 0.5763]], "relaxed_in": "r²SCAN+rVV10", "starting_structure": "a guess, made by putting other elements into another crystal's structure, and relaxing or resizing it with learned potentials"}, "values": {"plasma_frequency_eV": 2.29, "rms_fermi_velocity_1e5_m_per_s": 3.85, "resistivity_times_mean_free_path_1e-16_ohm_m2": 40.5, "lowest_plasma_frequency_eV": 0.47, "highest_plasma_frequency_eV": 2.78, "resistivity_times_mean_free_path_along_best_axis_1e-16_ohm_m2": 27.7, "resistivity_times_mean_free_path_along_worst_axis_1e-16_ohm_m2": 543}, "ground_state": {"method": "r²SCAN+rVV10", "program": "dft", "energy_above_hull_meV_per_atom": 4, "magnetic_order": "none"}, "notes_on_the_results": {"notes": ["The plasma frequency is 2.78 eV in the ab plane and 0.47 along c, with a root mean square of 2.29. On their own k-mesh, these sums have 0.35 states per eV and atom at the Fermi level.", "The resistivity times λ is 27.7 × 10⁻¹⁶ Ω m² in the ab plane and 543 along c, with a harmonic mean of 40.5."]}, "run_times": {"this_property": ["r²SCAN+rVV10 single point with band energies, 7 runs (9 atoms, 242 k-points): from 11 s (bands at 48 k-points) to 39 s (bands at 724 k-points) on 16 vCPUs (AMD EPYC), summing to 2.9 min.", "BoltzTraP2, band interpolation and Boltzmann transport, 4 runs (9 atoms, 10 bands): from 3 s (48 irreducible k-points) to 9 s (724 irreducible k-points) on 4 vCPUs (AMD EPYC), summing to 20 s.", "Together these used 48 vCPU-minutes."]}}